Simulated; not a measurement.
{"formula": "Cs2Ge4O7", "space_group": "P-3m1", "property": "effective masses", "method": {"name": "r²SCAN without spin–orbit coupling or phonons, as the bare bands' conductivity masses, averaged over each edge's carriers at 300 K", "program": "The DFT code and BoltzTraP2 26.3.1", "known_error": "We have no test on bands as narrow as its holes', whose masses depend strongly on the functional, and whose real carriers often hop as small polarons, while in our tests the electrons' masses of 12 semiconductors were 8% off HSE06's."}, "notes": ["A carrier's mass is the harmonic mean over directions.", "The distance to the next band is the least at one k-point, among the states within 0.1 eV of the edge.", "Coordinates of k are in the reciprocal axes of the conventional cell.", "The remaining notes are on the crystal's structure and ground state.", "The gap in r²SCAN is typically 20 to 30% too narrow, by our tests."], "caution": "Some of these results are doubtful; see the notes after them.", "values": {"electron_mass_mₑ": 0.77, "electron_masses_by_direction_mₑ": {"in the ab plane": 0.6, "along c": 1.9}, "electron_density_of_states_mass_mₑ": 1.4, "effective_density_of_conduction_states_at_300_K_per_cm3": 4e+19, "conduction_bottom_at": "Γ", "distance_to_the_next_conduction_band_eV": 0.37, "hole_mass_mₑ": 5.7, "hole_masses_by_direction_mₑ": {"in the ab plane": 4.0, "along c": 35}, "hole_density_of_states_mass_mₑ": 17, "effective_density_of_valence_states_at_300_K_per_cm3": 1.8e+21, "valence_top_at": "near k = (0.18, 0.18, 0)", "distance_to_the_next_valence_band_eV": 0.03}, "structure": {"cell": {"a": 5.615, "c": 8.933}, "sites": [["Cs", "2d", "1/3", "2/3", 0.401], ["Ge", "2c", 0, 0, 0.1937], ["Ge", "2d", "1/3", "2/3", 0.8597], ["O", "1a", 0, 0, 0], ["O", "6i", 0.1698, 0.8302, 0.7387]], "relaxed_in": "r²SCAN", "starting_structure": "a guess, made by putting other elements into another crystal's structure, and relaxing or resizing it with learned potentials"}, "ground_state": {"method": "r²SCAN", "program": "dft", "energy_above_hull_meV_per_atom": 0, "magnetic_order": "none"}, "notes_on_the_results": {"notes": ["HSE06 puts the conduction bottom at K, so the electrons' masses may differ from these."]}, "run_times": {"this_property": ["r²SCAN single point with band energies, 2 runs (13 atoms, 48 k-points): 4 s (bands at 2 k-points) and 9 s (bands at 38 k-points) on 4 vCPUs (AMD EPYC).", "r²SCAN single point with band energies, 4 runs (13 atoms, 48 k-points): from 8 s (bands at 214 k-points) to 14 s (bands at 320 k-points) on 16 vCPUs (AMD EPYC), summing to 44 s.", "BoltzTraP2, band interpolation and Boltzmann transport (13 atoms, 4 bands, 445 irreducible k-points): 5 s on 4 vCPUs (AMD EPYC).", "Together these used 13 vCPU-minutes."]}}